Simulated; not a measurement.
{"property": "segregation of a dopant, solute or vacancy to a planar fault", "host": "InAs", "host_structure": "zinc-blende", "fault": "antiphase boundary on (1 1 0)", "guest": "Sn on a site of In, at a charge of +1", "series": ["Guests on sites of In at the antiphase boundary on (1 1 0) in zinc-blende InAs"], "definition": "A segregation energy is that of the cell with the guest at a site, less that with it at the reference, 7.5 Å from the fault's middle. A negative one means that the fault binds the guest. The two elements change places across the boundary, so that as built like atoms bond, as many of each. As the clean fault relaxed, its two sides moved 0.6 Å sideways from the ideal structure's. The cell has a uniform background of opposite charge, and no free carriers. The record is for this charge alone, which needn't be the stable one.", "method": "r²SCAN, with plane waves and PAW, in a fixed periodic cell of 128 sites, in which the faults lie 17 Å apart and the guest 10.6 Å from its images. The learned potential PET-MAD, which knows no charge, relaxed 16 starts, with the guest or its neighbours pushed off each site. r²SCAN relaxed every atom, from each ideal site, shaken and without symmetry. The plane waves faded out smoothly about a cutoff of 390 eV, with Gaussian smearing of 0.01 eV, and energies are taken to zero width. The k-mesh was 2×2×1, shifted off Γ. The DFT code's search for lower electronic states ran on each final structure, and included magnetic ones. HSE06 and PBEsol repeated the main sites as single points on r²SCAN's structures, at 300 and 300 eV. The structures were scaled by 0.996 for PBEsol, which brings the pure host to that functional's own volume. There is no spin–orbit coupling, and no vibration or temperature. Neighbours are listed out to 3.23 Å, or to 1.22 times the nearest one's distance if that is more.", "known_errors": "No segregation energy has been checked against a measurement. Wider or longer cells moved ten guests' energies by 0.003 eV (3%) on average, and at most by 0.019. A search with about three times the starts, and harder shakes, changed one of 32 cases drawn at random by over 0.01 eV: an interstitial H, by 0.08. None of those guests had a lone pair.", "doubts": ["Some of these results are doubtful; see the notes after them."], "segregation_energy_on_the_site_nearest_the_fault's_middle_eV": {"r2SCAN": -0.288, "HSE06": -0.295, "PBEsol": -0.237}, "agreement": "The methods agree on the sign. They span 0.058, or 21% of their mean size.", "sites": [{"height_ang": -1.04, "segregation_energy_eV": {"r2SCAN": -0.288, "HSE06": -0.295, "PBEsol": -0.237}, "r2SCAN": {"without_the_guest": {"neighbours_ang": "1 As at 2.645, 2 As at 2.674, 1 In at 2.766", "bader_charge_e": 0.59}, "neighbours_ang": "1 As at 2.635, 2 As at 2.679, 1 In at 2.853", "move_off_the_site_ang": 0.02, "bader_charge_e": 0.56, "gap_on_a_mesh_that_misses_the_band_edges_eV": 0.97}}, {"height_ang": -3.22, "segregation_energy_eV": {"r2SCAN": 0.036, "HSE06": 0.043, "PBEsol": 0.035}, "r2SCAN": {"without_the_guest": {"neighbours_ang": "2 As at 2.641, 1 As at 2.658, 1 As at 2.696", "bader_charge_e": 0.84}, "neighbours_ang": "2 As at 2.641, 1 As at 2.649, 1 As at 2.699", "move_off_the_site_ang": 0.02, "bader_charge_e": 0.83, "gap_on_a_mesh_that_misses_the_band_edges_eV": 0.9}}, {"height_ang": -5.46, "segregation_energy_eV": {"r2SCAN": -0.032}, "r2SCAN": {"without_the_guest": {"neighbours_ang": "2 As at 2.638, 2 As at 2.645", "bader_charge_e": 0.84}, "neighbours_ang": "1 As at 2.628, 1 As at 2.636, 2 As at 2.645", "move_off_the_site_ang": 0.01, "bader_charge_e": 0.84, "gap_on_a_mesh_that_misses_the_band_edges_eV": 1.04}}, {"height_ang": -7.54, "role": "the reference", "stands_at_eV": 0.0, "r2SCAN": {"without_the_guest": {"neighbours_ang": "3 As at 2.647, 1 As at 2.651", "bader_charge_e": 0.84}, "neighbours_ang": "3 As at 2.642, 1 As at 2.645", "move_off_the_site_ang": 0.01, "bader_charge_e": 0.84, "gap_on_a_mesh_that_misses_the_band_edges_eV": 1.05}}], "clean_fault_r2SCAN": {"energy_mJ_per_m2": 436, "expansion_along_the_normal_ang": 0.04, "volume_for_each_site_ang3": 28.57}, "perfect_crystal_r2SCAN": {"space_group": "F-43m (216)", "unstrained_cell_to_which_the_indices_refer": {"a_ang": 6.109, "b_ang": 6.109, "c_ang": 6.109, "alpha": 90.0, "beta": 90.0, "gamma": 90.0}, "bulk_modulus_at_fixed_shape_and_sites_GPa": 57, "unstrained_gap_eV": 0.09}, "structures_r2SCAN": {"about": "The atoms are those nearest the guest, in Å from it, with z along the fault's normal.", "cell_ang": [[8.64, -6.109, 0.0], [8.64, 6.109, 0.0], [0.0, 0.0, 34.639]], "at_a_height_of_-1.04_ang": ["Sn 0.000 0.000 0.000", "As -0.001 -1.345 -2.266", "As 2.158 1.586 -0.074", "As -2.159 1.585 -0.073", "In -0.001 -1.861 2.163", "As 2.140 2.704 2.117", "As -2.143 2.704 2.117", "In 2.187 -2.876 -2.197", "In -2.189 -2.877 -2.196", "In 4.336 -0.019 -0.017", "In -4.337 -0.019 -0.016", "As -0.001 -0.414 4.346", "In -0.001 0.186 -4.456", "In 2.134 3.243 -2.243", "In -2.136 3.242 -2.242", "As 2.176 -3.385 2.108", "As -2.179 -3.385 2.108", "In -0.001 4.314 2.075"], "at_the_reference": ["Sn 0.000 0.000 0.000", "As 0.000 -1.517 -2.160", "As -2.157 1.527 -0.062", "As 2.156 1.528 -0.062", "As -0.001 -1.515 2.168", "In -2.138 3.060 2.126", "In 2.137 3.060 2.126", "In 2.186 -3.056 2.085", "In -2.188 -3.056 2.084", "In 4.332 -0.034 0.013", "In -4.333 -0.034 0.013", "In 0.000 0.040 -4.335", "In 0.000 0.055 4.364", "In -2.137 3.061 -2.262", "In 2.136 3.061 -2.262", "In 2.188 -3.060 -2.221", "In -2.189 -3.060 -2.221"]}, "notes_on_the_results": {"doubts": ["The two farthest sites differ by 0.032 eV, or 11% of the largest energy near the fault, so the reference is that uncertain."]}, "run_times": ["r²SCAN relaxation of the perfect crystal, in the DFT code (2 atoms): 10 s on 8 vCPUs (AMD EPYC).", "a search of a boundary's structures on the learned potential PET-MAD (32 atoms): 30 s on 16 vCPUs (AMD EPYC).", "r²SCAN relaxation of a fault, with single points of it and of the perfect crystal, in the DFT code (32 atoms): 606 s on 16 vCPUs (AMD EPYC 9755).", "a search of a guest's sites and forms on the learned potential PET-MAD (128 atoms): 58 s on 16 vCPUs (AMD EPYC).", "r²SCAN runs of the wide cell without a guest, in the DFT code, 2 runs (128 atoms): 36 to 507 s each on 16 vCPUs (Intel Xeon).", "r²SCAN relaxation and single point of a guest at one site, in the DFT code, 4 runs (128 atoms): 251 to 682 s each on 16 vCPUs (AMD EPYC, Intel Xeon).", "HSE06 single points on r²SCAN's structures, in the DFT code (128 atoms): 913 s on 32 vCPUs (AMD EPYC).", "PBEsol search for the perfect crystal's volume, in the DFT code (2 atoms): 4 s on 8 vCPUs (AMD EPYC).", "PBEsol single points on r²SCAN's structures, in the DFT code, 3 runs (128 atoms): 150 to 435 s each on 16 vCPUs (AMD EPYC, Intel Xeon)."]}